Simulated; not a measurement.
{"material": "Fm-3m CaS(100) on Pnma La₂S₃(100)", "family": "junctions of semiconductors and insulators", "design": {"substrate": "La2S3", "film": "CaS", "fit": 1}, "method": "Our DFT code. r²SCAN+rVV10 with PAW at 480 eV and a dipole correction, on two stoichiometric slabs that meet at one interface, in vacuum. A metal's slab is about 12 Å thick, and another's about 18 to 22 Å, or less in the densest crystals. The learned potential PET-MAD, with D3, thins the strained film, relaxes each slab's far face, and searches the placings of a few stored endings. It moves a magnetic metal, and some other magnets, only as a whole, and those thin as a usual metal does. For up to three pairs of endings, DFT then relaxes up to 6 Å on each side of the interface, with the rest of the film rigid, and the same atoms of each slab alone. The values are those of the pair with the highest work of separation less the cost of its two cuts, which is the potential's less what the bare slabs gain in DFT. Band edges are the unstrained bulk crystals' in HSE06, plus spin–orbit shifts from r²SCAN in VASP where an element is as heavy as Cu (in a magnet, only with Se, Br, Te or I). They are lined up by the atoms' potentials in each slab's middle, and followed to the interface along any field there. Where a metal's carriers enter r²SCAN's own bands, they are read just behind the relaxed atoms. The crystals were relaxed once beforehand in VASP's r²SCAN+rVV10, and PET-MAD ranked their faces.", "check_against_measurements": {"summary": "The valence offsets were compared with published measurements on 103 pairs, whatever face was measured, and the conduction offsets on 40, many of them derived from measured gaps. They were 0.91 and 0.93 eV off (root mean square). Half of the valence offsets were within 0.38 eV, but 19 missed by over 1 eV, and the worst by 3.9 eV. Sorted afterwards, those with a face that is said to be made neutral by a partly filled plane, or with a warning of a field, did no better than predicting no change, and those with a gap of over 6 eV were about 1.2 eV off. The work and the dipole are unchecked. About a fifth of the library was added after this comparison: most of its magnets, ordered alloys and semimetals, every crystal of over 24 atoms, and those with Pr, Nd or a noble gas.", "properties": {"valence offset": {"bar": "missed, with a mean error in a change of 0.92 eV, against a bar of 0.35 and 1.76 for predicting no change", "least_change_taken_as_resolved": "0.95 eV"}, "conduction offset": {"bar": "missed, with a mean error in a change of 0.70 eV, against a bar of 0.35 and 1.42 for predicting no change", "least_change_taken_as_resolved": "0.95 eV"}}}, "known_limit": "Our DFT code often warns that a k-mesh, which is shifted off Γ, lacks the crystal's symmetry. For 107 bulk crystals with that warning, the HSE06 gaps were within 0.1 eV of VASP's. Its effect on the slabs is untested.", "no_result": "The band edges of bulk La₂S₃ couldn't be calculated, so no DFT was run on the interface. The electrons did not reach self-consistency.", "run_times": ["structure search with the learned potential PET-MAD and D3 (116 atoms): 138 s on 16 vCPUs (AMD EPYC).", "r²SCAN+rVV10 potentials and edges of a bulk crystal in our DFT code, 2 runs (2 to 20 atoms): 4 to 9 s each on 16 vCPUs (AMD EPYC).", "HSE06 band edges of a bulk crystal in our DFT code (20 atoms): 6 s on 60 vCPUs (AMD EPYC).", "a step, with no result: 318 s on 16 vCPUs (AMD EPYC).", "HSE06 band edges of a bulk crystal in our DFT code (2 atoms): 10 s on 16 vCPUs (Intel Xeon)."]}